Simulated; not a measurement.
{"formula": "BaIrAl", "space_group": "Pnma", "property": "Bader charges", "method": {"name": "r²SCAN, with Bader's analysis of the density", "program": "our DFT code", "known_error": "In our tests on over 100 crystals, our DFT code's and VASP's mean charges of an element differed by 0.01 e in the median, and by about 0.3 e at most, in perchlorates, where our DFT code's match a calculation with all the electrons."}, "notes": ["A Bader charge is not an oxidation state: in a salt it's usually smaller, and in an alloy it also counts how the atoms share the space.", "Our own script averages the atoms' charges, and gives any maximum of the density on a bond between two like atoms of a non-metal or metalloid to those atoms.", "Electrons between the atoms, as in an electride, count as an atom's unless the density has a maximum there.", "The values leave out spin–orbit coupling."], "caution": "The crystal's structure or ground state is in some doubt; see the notes after the results.", "values": {"mean_charges_e": {"Ba": 1.18, "Ir": -2.75, "Al": 1.56}, "mean_basin_volumes_Å3": {"Ba": 27.5, "Ir": 38.5, "Al": 11.7}}, "structure": {"cell": {"a": 7.618, "b": 4.195, "c": 9.731}, "sites": [["Ba", "4c", 0.0309, 0.25, 0.1812], ["Ir", "4c", 0.3018, 0.25, 0.9172], ["Al", "4c", 0.1157, 0.25, 0.5297]], "relaxed_in": "r²SCAN", "starting_structure": "a guess, made by putting other elements into a known structure and scaling its cell"}, "ground_state": {"method": "r²SCAN", "program": "our DFT code", "energy_above_hull_meV_per_atom": 200, "magnetic_order": "none"}, "notes_on_the_results": {"notes": ["The remaining notes are on the crystal's structure and ground state.", "The crystal's relaxation moved far from the starting structure."]}, "run_times": {"this_property": ["Our DFT code, r²SCAN single point with Bader charges (12 atoms, 280 k-points): 11 s on 16 vCPUs (AMD EPYC)."]}}